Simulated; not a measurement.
{"formula": "Y4MnOSe6", "space_group": "P6_3mc", "property": "a calculation that gave no result", "of": {"calculation": "the vibrations' shifts with pressure"}, "method": {"name": "the vibrations' shifts with pressure, for the crystal as relaxed in r²SCAN", "program": "dft"}, "notes": ["The remaining notes are on the crystal's structure and ground state.", "r²SCAN can choose the wrong magnetic order, or give one to a crystal that really has none."], "caution": "The crystal's structure or ground state is in some doubt; see the notes after the results.", "structure": {"cell": {"a": 9.405, "c": 6.833}, "sites": [["Y", "2b", "1/3", "2/3", 0], ["Y", "6c", 0.2026, 0.7974, 0.4498], ["Mn", "2a", 0, 0, 0.2888], ["O", "2b", "1/3", "2/3", 0.3309], ["Se", "6c", 0.1291, 0.8709, 0.0579], ["Se", "6c", 0.4664, 0.5336, 0.7351]], "relaxed_in": "r²SCAN", "starting_structure": "a guess, made by putting other elements into another crystal's structure, and relaxing or resizing it with learned potentials"}, "ground_state": {"method": "r²SCAN", "program": "dft", "energy_above_hull_meV_per_atom": 62, "magnetic_order": "antiferromagnetic"}, "notes_on_the_results": {"notes": ["No shifts with pressure are given, since the structure rearranges, with atoms moving by up to 0.25 Å.", "The remaining notes are on the crystal's structure and ground state.", "Without a U, the gap in r²SCAN of a compound with moments on an open d shell can be several times too narrow."]}, "run_times": {"this_calculation": ["r²SCAN relaxation in a fixed cell, 8 runs (48 atoms, 40 k-points, spin-polarised): from 1.9 min (3 steps) to 5.5 min (5 steps) on 16 vCPUs (AMD EPYC), summing to 28 min."]}}